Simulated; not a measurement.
{"formula": "FrTaTeO6", "space_group": "P312", "property": "Bader charges", "method": {"name": "r²SCAN, with Bader's analysis of the density", "program": "our DFT code", "known_error": "In our tests on over 100 crystals, our DFT code's and VASP's mean charges of an element differed by 0.01 e in the median, and by about 0.3 e at most, in perchlorates, where our DFT code's match a calculation with all the electrons."}, "notes": ["A Bader charge is not an oxidation state: in a salt it's usually smaller, and in an alloy it also counts how the atoms share the space.", "Our own script averages the atoms' charges, and gives any maximum of the density on a bond between two like atoms of a non-metal or metalloid to those atoms.", "The values leave out spin–orbit coupling.", "The remaining notes are on the crystal's structure and ground state.", "Nearly all the compounds of Fr from which the hull is built are copies of like elements' compounds, so a missing competing phase is likelier than usual.", "The gap in r²SCAN is typically 20 to 30% too narrow, by our tests."], "values": {"mean_charges_e": {"Fr": 0.94, "Ta": 3.01, "Te": 3.41, "O": -1.23}, "mean_basin_volumes_Å3": {"Fr": 42.1, "Ta": 9.3, "Te": 8.8, "O": 16.6}}, "structure": {"cell": {"a": 5.319, "c": 6.915}, "sites": [["Fr", "1a", 0, 0, 0], ["Ta", "1d", "1/3", "2/3", 0.5], ["Te", "1f", "2/3", "1/3", 0.5], ["O", "6l", 0.4008, 0.0085, 0.6591]], "relaxed_in": "r²SCAN", "starting_structure": "a guess, made by putting other elements into another crystal's structure, with its cell estimated from like compounds, by learned potentials and a fit to DFT's volumes"}, "ground_state": {"method": "r²SCAN", "program": "our DFT code", "energy_above_hull_meV_per_atom": 24, "magnetic_order": "none"}, "notes_on_the_results": {"notes": ["The basins leave out 6% of the cell, where the density is under 0.001 electrons per bohr³."]}, "run_times": {"this_property": ["Our DFT code, r²SCAN single point with Bader charges (9 atoms, 294 k-points): 10 s on 4 vCPUs (AMD EPYC)."]}}